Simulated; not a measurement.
{"formula": "Cu3Sc2(SeO3)6", "space_group": "P2_1/c", "property": "effective masses", "method": {"name": "r²SCAN without spin–orbit coupling or phonons, as the bare bands' conductivity masses, averaged over each edge's carriers at 300 K", "program": "The DFT code and BoltzTraP2 26.3.1"}, "notes": ["A carrier's mass is the harmonic mean over directions.", "The distance to the next band is the least at one k-point, among the states within 0.1 eV of the edge.", "The moments are held in their order, which a real crystal may have lost at 300 K. Another order, even of nearly the same energy, can halve or double a heavy mass.", "Values are capped at 50 mₑ. A heavier mass is only rough, and the interpolation's noise can make it far too light.", "The remaining notes are on the crystal's structure and ground state.", "r²SCAN can choose the wrong magnetic order, or give one to a crystal that really has none."], "caution": "Some of these results are doubtful; see the notes after them.", "structure": {"cell": {"a": 5.54, "b": 19.459, "c": 9.287, "beta": 124.14}, "sites": [["Cu", "2a", 0, 0, 0], ["Cu", "4e", 0.2934, 0.0127, 0.6749], ["Sc", "4e", 0.2734, 0.1538, 0.2405], ["Se", "4e", 0.0262, 0.7201, 0.0527], ["Se", "4e", 0.2323, 0.5905, 0.8542], ["Se", "4e", 0.4263, 0.6131, 0.4776], ["O", "4e", 0.0089, 0.7101, 0.2289], ["O", "4e", 0.0674, 0.196, 0.9925], ["O", "4e", 0.0848, 0.5766, 0.397], ["O", "4e", 0.1234, 0.5352, 0.9535], ["O", "4e", 0.2966, 0.5328, 0.7366], ["O", "4e", 0.3337, 0.0555, 0.8721], ["O", "4e", 0.392, 0.7236, 0.148], ["O", "4e", 0.4221, 0.1042, 0.4799], ["O", "4e", 0.4747, 0.5904, 0.3174]], "relaxed_in": "r²SCAN", "starting_structure": "a guess, made by putting other elements into another crystal's structure, and relaxing or resizing it with learned potentials"}, "values": {"electron_mass_mₑ": "over 50", "electron_masses_by_direction_mₑ": {"at 3° from the normal to the ab plane": 18, "at 3° from a": "over 50", "along b": "over 50"}, "electron_density_of_states_mass_mₑ": 13, "effective_density_of_conduction_states_at_300_K_per_cm3": 1.1e+21, "distance_to_the_next_conduction_band_of_its_spin_eV": 0.0, "hole_mass_mₑ": 23, "hole_masses_by_direction_mₑ": {"at 14° from the normal to the bc plane": 14, "at 14° from c": 20, "along b": "over 50"}, "hole_density_of_states_mass_mₑ": 11, "effective_density_of_valence_states_at_300_K_per_cm3": 9.6e+20, "distance_to_the_next_valence_band_of_its_spin_eV": 0.0}, "ground_state": {"method": "r²SCAN", "program": "dft", "energy_above_hull_meV_per_atom": 0, "magnetic_order": "antiferromagnetic"}, "notes_on_the_results": {"notes": ["Electrons: 17.6 mₑ at 3° from the normal to the ab plane, 620 at 3° from a and 850 along b, with a harmonic mean of 50. Their density-of-states mass, with all bands and valleys, is 12.6 mₑ. Two bands of one spin meet at the edge, to within 5 meV.", "Holes: 13.7 mₑ at 14° from the normal to the bc plane, 20.0 at 14° from c and 120 along b, with a harmonic mean of 22.9. Their density-of-states mass, with all bands and valleys, is 11.3 mₑ. Two bands of one spin meet at the edge, to within 5 meV.", "HSE06 puts a band edge in another valley, so the masses may differ from these.", "The gap of these bands, 1.38 eV, is well under HSE06's, 3.40, but HSE06 can overstate the gaps of such compounds, so either may be the nearer.", "The magnetic cell is twice as large as the crystal's primitive cell. That folds the bands, so the next band can be the same one, brought from another wavevector.", "The remaining notes are on the crystal's structure and ground state.", "Without a U, the gap in r²SCAN of a compound with moments on an open d shell can be several times too narrow."], "on_the_method": {"known_error": "We have no test on magnets or on bands as narrow as its electrons' and holes', whose masses depend strongly on the functional, and whose real carriers often hop as small polarons."}}, "run_times": {"this_property": ["r²SCAN single point with band energies, 8 runs (116 atoms, 24 k-points, spin-polarised): from 9.4 min (bands at 78 k-points) to 56 min (bands at 104 k-points) on 16 vCPUs, summing to 3.7 h.", "BoltzTraP2, band interpolation and Boltzmann transport (116 atoms, 38 bands, 55 irreducible k-points): 5 s on 4 vCPUs (Intel Xeon).", "Together these used 59 vCPU-hours."]}}